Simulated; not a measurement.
{"solid": "ZrF4", "about": "A crystal that was calculated as a possible film or rival in conductors' atomic layer deposition. It may be unstable, or no solid at these temperatures. It was relaxed from 3 structures of databases, of which the lowest goes on, with no shaking. No other forms were searched, so this needn't be the lowest or the usual one.", "method": "Plane-wave PAW DFT, with no Hubbard U or spin–orbit coupling. rev-vdW-DF2 made the structures, and the other functionals are single points on those. Each energy had a search for lower electronic states, and is extrapolated to no smearing. optB88-vdW is close kin to rev-vdW-DF2, so their agreement shows little, and RPBE has no dispersion, which leaves layered and molecular crystals strained or unbound. Every functional's thermal terms come from rev-vdW-DF2's harmonic phonons (by phonopy), at a fixed volume, with no electronic, magnetic or configurational entropy. Melting, sublimation and other changes of phase are ignored.", "lab_check": "This sort of solid hasn't been checked against measurements here.", "formation_in_eV_an_atom": {"from": "solid Zr and F₂ as an ideal gas at 1 bar", "static_energy": {"rev-vdW-DF2": -3.838, "r²SCAN+rVV10": -4.097, "optB88-vdW": -3.935, "RPBE": -3.546}, "agreement_on_that": "The methods agree on the sign, and range over 0.55 eV an atom, or 14% of their mean.", "enthalpy_at_298_K": {"rev-vdW-DF2": -3.823, "r²SCAN+rVV10": -4.082, "optB88-vdW": -3.92, "RPBE": -3.531}, "free_energy_at_200_°C": {"rev-vdW-DF2": -3.494, "r²SCAN+rVV10": -3.753, "optB88-vdW": -3.591, "RPBE": -3.202}, "free_energy_at_300_°C": {"rev-vdW-DF2": -3.426, "r²SCAN+rVV10": -3.686, "optB88-vdW": -3.524, "RPBE": -3.135}, "free_energy_at_400_°C": {"rev-vdW-DF2": -3.36, "r²SCAN+rVV10": -3.619, "optB88-vdW": -3.457, "RPBE": -3.068}}, "in_rev-vdW-DF2": {"space_group": "P2_1/c (14)", "volume_in_Å³_an_atom": 12.14, "shortest_distances_in_Å": {"F–F": 2.348, "F–Zr": 2.039}, "structure": {"cell": {"a_Å": 5.597, "b_Å": 5.629, "c_Å": 8.009, "alpha": 90.0, "beta": 105.825, "gamma": 90.0}, "fractional_positions": "Zr 0.7885 0.3337 0.3304; Zr 0.2115 0.8337 0.1696; Zr 0.2115 0.6663 0.6696; Zr 0.7885 0.1663 0.8304; F 0.1422 0.3422 0.5210; F 0.8578 0.8422 0.9790; F 0.8578 0.6578 0.4790; F 0.1422 0.1578 0.0210; F 0.0048 0.5401 0.2081; F 0.9952 0.0401 0.2919; F 0.9952 0.4598 0.7919; F 0.0048 0.9599 0.7081; F 0.4822 0.5406 0.2350; F 0.5178 0.0406 0.2650; F 0.5178 0.4594 0.7650; F 0.4822 0.9594 0.7350; F 0.6859 0.2404 0.5470; F 0.3141 0.7404 0.9530; F 0.3141 0.7596 0.4530; F 0.6859 0.2596 0.0470"}, "other_forms": [{"space_group": "P4_2/m (84)", "higher_by_eV_an_atom": 0.003}, {"space_group": "C2/c (15)", "higher_by_eV_an_atom": 0.011}], "phonons": {"atoms_in_the_supercell": 80, "highest_in_cm⁻¹_with_no_LO–TO_splitting": 641, "zero_point_energy_in_eV_an_atom": 0.055, "entropy_at_298_K_in_J/K_a_mole_of_formula_units": 106.9}}, "Kohn–Sham_gap_in_eV_on_the_k-mesh,_which_can_miss_the_band_edges_or_a_crossing": {"rev-vdW-DF2": 5.63, "r²SCAN+rVV10": 6.27, "optB88-vdW": 5.66, "RPBE": 5.68}, "run_times": ["rev-vdW-DF2 relaxation of a crystal, 3 runs (20 to 40 atoms): 7 to 21 s each on 16 vCPUs (AMD EPYC, Intel Xeon).", "rev-vdW-DF2 single point, with a search for lower electronic states, 3 runs (20 to 40 atoms): 10 to 15 s each on 16 vCPUs (AMD EPYC, Intel Xeon).", "r²SCAN+rVV10 single point, with a search for lower electronic states (20 atoms): 16 s on 16 vCPUs (AMD EPYC).", "optB88-vdW single point, with a search for lower electronic states (20 atoms): 10 s on 16 vCPUs (AMD EPYC).", "RPBE single point, with a search for lower electronic states (20 atoms): 10 s on 16 vCPUs (Intel Xeon).", "rev-vdW-DF2 forces for phonopy's finite displacements, in the DFT code (80 atoms): 475 s on 16 vCPUs (Intel Xeon)."]}